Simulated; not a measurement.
{"series": "Local modes of Ga_Al–O_i in α-Al₂O₃, by charge", "what_changes": "the charge", "about": "These values are gathered from the members' own records, and the series may have further members that aren't given here. A pair of members is compared in the methods that have both. The methods disagree on it if two put it in opposite orders, each by more than any stated margin, and it's otherwise too close to tell if one is within that margin. Signs are counted likewise. A percentage is null where the mean size is within the margin. Agreement between methods doesn't show that they're right.", "quantities": [{"quantity": "the harmonic wavenumber of the highest local vibrational mode of the defect's light atoms and their neighbours, in cm⁻¹", "methods_and_checks": ["Plane-wave PAW DFT in VASP, by finite displacements, in cells of 64 to 224 sites. Each method relaxes the defect itself, on one fixed lattice. A mode counts as local only outside the host's phonon bands, so a defect with none may still vibrate faster than one whose mode lies in a gap between them. Another method's value is for the mode that is highest in r²SCAN, though it may not be that method's own highest. It's r²SCAN's value times their ratio, which may be from a smaller cell or fewer k-points. A small v is a vacancy. For modes of heavier atoms, r²SCAN passed a check against 45 measured lines in semiconductors, with none in an oxide. It found no mode for one. Its harmonic values of the rest were 2.0% off on average and 9% at worst, and its changes between defects in one host were 8% off, with the right sign in 269 of the 270 that were over 3%. HSE06 was about 2% off, and PBEsol and RPBE 3 to 4% too low."], "members": [{"member": "0", "note": "In r²SCAN it lies 17% above the host's phonon bands. The light atom with the largest share is O (50%), which is nearest to O at 1.46 Å and Al at 1.84 Å.", "r²SCAN": 1027.0, "HSE06": 1108.0, "PBEsol": 984.0, "RPBE": 979.0}, {"member": "+1", "note": "In r²SCAN it lies 29% above the host's phonon bands. The light atom with the largest share is O (47%), which is nearest to O at 1.35 Å and Al at 1.76 Å.", "r²SCAN": 1135.0, "HSE06": 1278.0, "PBEsol": 1111.0, "RPBE": 1093.0}], "agreement": {"margin": 10.0, "all methods": {"on_each_member's_sign": {"agree": 2, "disagree": 0}, "on_each_pair's_order": {"agree": 1, "disagree": 0}}, "HSE06 against r²SCAN": {"on_each_member's_sign": {"agree": 2, "disagree": 0}, "on_each_pair's_order": {"agree": 1, "disagree": 0}, "mean_difference": 112.0, "mean_absolute_difference_as_percent_of_the_mean_size": 10.4, "mean_absolute_difference_in_changes_between_members_as_percent_of_their_mean_size": 57.4}, "PBEsol against r²SCAN": {"on_each_member's_sign": {"agree": 2, "disagree": 0}, "on_each_pair's_order": {"agree": 1, "disagree": 0}, "mean_difference": -33.5, "mean_absolute_difference_as_percent_of_the_mean_size": 3.1, "mean_absolute_difference_in_changes_between_members_as_percent_of_their_mean_size": 17.6}, "RPBE against r²SCAN": {"on_each_member's_sign": {"agree": 2, "disagree": 0}, "on_each_pair's_order": {"agree": 1, "disagree": 0}, "mean_difference": -45.0, "mean_absolute_difference_as_percent_of_the_mean_size": 4.2, "mean_absolute_difference_in_changes_between_members_as_percent_of_their_mean_size": 5.6}}}]}